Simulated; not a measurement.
{"formula": "La2AgBiS5", "space_group": "Pnma", "property": "band gap", "method": {"name": "HSE06, without phonons or spin–orbit coupling, but for the values that name the coupling", "program": "dft", "known_error": "In our tests on 56 compounds of Tl, Pb or Bi, HSE06 without spin–orbit coupling missed the measured gap by 0.5 eV on average, and was usually too wide."}, "notes": ["HSE06's band edges were sought on its k-mesh, at points where the ground state's bands lie at or near their edges, and where its own levels pointed to a narrower gap. So a place that symmetry doesn't fix is usually taken from those bands, and is only rough.", "The change that spin–orbit coupling makes to the gap is from HSE06 made self-consistent with it.", "HSE06's band edges weren't searched for again with the coupling, so its gap with that may really be narrower.", "In our tests on 16 gaps under 4 eV, HSE06 with the coupling was 0.2 eV narrower than measured on average, and it can be 1 eV narrower in an ionic crystal.", "Coordinates of k are in the reciprocal axes of the conventional cell."], "caution": "The crystal's structure or ground state is in some doubt; see the notes after the results.", "structure": {"cell": {"a": 12.074, "b": 4.033, "c": 17.684}, "sites": [["Ag", "4c", 0.1057, 0.25, 0.0061], ["La", "4c", 0.1217, 0.25, 0.405], ["La", "4c", 0.4583, 0.25, 0.3182], ["Bi", "4c", 0.2022, 0.25, 0.6375], ["S", "4c", 0.2, 0.25, 0.8817], ["S", "4c", 0.2416, 0.25, 0.2318], ["S", "4c", 0.3903, 0.25, 0.0299], ["S", "4c", 0.4214, 0.25, 0.5928], ["S", "4c", 0.49, 0.25, 0.8021]], "relaxed_in": "r²SCAN", "starting_structure": "a guess, made by putting other elements into another crystal's structure, and relaxing or resizing it with learned potentials"}, "values": {"band_gap_eV": 1.91, "gap_type": "indirect, but nearly direct", "valence_top_at": "Γ", "conduction_bottom_at": "near k = (0.26, 0, 0.04)", "least_direct_gap_eV": 1.93, "least_direct_gap_at": "Γ", "band_gap_with_spin_orbit_eV": 1.69, "gap_type_with_spin_orbit": "indirect", "least_direct_gap_with_spin_orbit_eV": 1.75}, "ground_state": {"method": "r²SCAN", "program": "dft", "energy_above_hull_meV_per_atom": 0, "band_gap_eV": 1.54, "band_gap_with_spin_orbit_eV": 1.36, "magnetic_order": "none"}, "notes_on_the_results": {"notes": ["At their nearest, the two edges' k-points lie 0.14 Å⁻¹ apart.", "The remaining notes are on the crystal's structure and ground state.", "The ground state's band edges weren't searched for again with spin–orbit coupling, so its gap with that may be too wide."]}, "run_times": {"this_property": ["HSE06 single point with band energies, 2 runs (36 atoms): 28 s (6 k-points, bands at 1 k-point) and 56 s (10 k-points, bands at 8 k-points) on 32 vCPUs (AMD EPYC).", "HSE06+SOC single point with band energies (36 atoms, 6 k-points, bands at 1 k-point): 4.8 min on 32 vCPUs (AMD EPYC).", "Together these used 3.3 vCPU-hours."]}}